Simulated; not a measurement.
{"formula": "Ti4Mn3Al", "space_group": "P4/mmm", "property": "magnetic ground state among collinear orders", "method": {"name": "r²SCAN", "program": "dft", "known_error": "On metals of V to Ni other than oxides and halides in our tests, it told rightly whether a magnet has a net moment or is an antiferromagnet in 82 of 96, made strong magnets' net moments 14% too large on average, and gave moments to 13 of 22 that have no magnetic order. Its competing phases and elements may have used any of our builds. Put on one zero, their energies agreed within 0.13 meV per atom in nine of ten, but about one magnetic run in fifty ended in another state."}, "notes": ["The moments are spins alone, and a site's is that within a sphere whose radius is about 0.4 of its atom's shortest bond.", "A label such as Ti1 counts that element's sites, in the structure's order.", "Moments that are too large can reverse the polarisation's sign, as they do in iron.", "In our tests r²SCAN made most magnetic metals' net moments too large, a few by over half. A weak moment can be several times too large, and even a large one may not be real."], "caution": "Some of these results are doubtful; see the notes after them.", "values": {"magnetic_order": "ferrimagnetic", "kind_of_order_is_decided_in_this_method": false, "net_moment_μB_per_formula_unit": 1.58, "magnetisation_T": 0.16, "site_moments_μB": {"Ti1": -0.64, "Ti2": -0.21, "Mn1": 2.89, "Mn2": 0.56}, "spin_polarisation_at_fermi_level_percent": -49, "list_of_orders": [{"order": "parallel spins on Mn1 with Ti1 opposed", "energy_meV_per_magnetic_atom": 0}, {"order": "spins opposed in none of the Mn1–Mn1 pairs at 3.04 Å and all at 12.30 Å", "energy_meV_per_magnetic_atom": 4.2}, {"order": "spins opposed in 1/4 of the Mn1–Mn1 pairs at 3.04 Å and none at 12.30 Å", "energy_meV_per_magnetic_atom": 38}, {"order": "spins opposed in half of the Mn1–Mn1 pairs at 3.04 Å and all at 12.30 Å", "energy_meV_per_magnetic_atom": 75}, {"order": "spins opposed in all of the Mn1–Mn1 pairs at 3.04 Å and none at 12.30 Å (1.5 to 3.0 μB on Mn)", "energy_meV_per_magnetic_atom": 107}]}, "structure": {"cell": {"a": 3.043, "c": 12.296}, "sites": [["Ti", "2g", 0, 0, 0.1308], ["Ti", "2g", 0, 0, 0.359], ["Mn", "1c", 0.5, 0.5, 0], ["Mn", "2h", 0.5, 0.5, 0.25], ["Al", "1d", 0.5, 0.5, 0.5]], "relaxed_in": "r²SCAN", "starting_structure": "a guess, made by putting other elements into another crystal's structure, and relaxing or resizing it with learned potentials"}, "ground_state": {"method": "r²SCAN", "program": "dft", "energy_above_hull_meV_per_atom": 24}, "notes_on_the_results": {"notes": ["By their coarse meshes of k-points, the list's energies can be several meV off.", "The polarisation is averaged over about 0.1 eV, and is negative since it favours the minority spin.", "The magnetic order is undecided, since the lowest states are too close to rank with confidence. One of them has opposed spins and no net moment, and the values are for another.", "This is the lowest state found from 21 collinear starts. The list's distances and energies, per Mn, are from rougher runs with fewer k-points, on the structure relaxed from parallel spins. With the full k-points, and relaxed only where that promised a gain, the best other state whose large spins aren't parallel lies 3.3 meV per Mn higher. The list leaves out further states, from +75 up."]}}